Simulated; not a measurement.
{"subject": "Diffusion of F as an interstitial along the coincidence interface of Al3Sc(111) with Ta-terminated WC-type TaN(0001)", "series": ["Interstitials diffusing along the coincidence interface of Al3Sc(111) with Ta-terminated WC-type TaN(0001), in which the moving element changes", "Diffusion of F as an interstitial along interfaces of Al3Sc (L12), in which the liner or cap changes"], "method": "Plane-wave PAW r²SCAN, at a cutoff of 570 eV, with no spin–orbit coupling, zero-point energy, tunnelling or entropy. The periodic cell has 156 sites and one defect, 10.0 Å from its images. Its size is fixed, as are the atoms at its second interface, 14.3 Å away through the Al3Sc and 11.1 Å on the other side. The perfect crystal's cell has 108 sites, and meshes that are about as dense. A learned potential proposed the defect's forms and the hops between them, some of several atoms at once, from 4.5 Å into the Al3Sc, where heights are negative, to 1.0 Å beyond the interface. The guest wasn't tried on the sites of the TaN or inside that, where it may lie lower. An optimiser of ours then relaxed on r²SCAN's forces the forms that might be lowest, and the forms and saddles of the lowest routes, aiming at 0.03 eV/Å, on 4 k-points and with a Gaussian smearing of 0.25 eV. Those runs had no spin. Hops in which atoms pass from site to site in a ring round the cell, or that take an antisite about half its width from the rest of the defect, were left out. Each relaxed hop was traced from end to end, in steps that move no atom by more than about 1 Å, so a short one may have no points but its ends and its top. No frequencies were calculated. Each energy is a single point on 27 k-points, with a search for lower electronic states, extrapolated from a smearing of 0.15 eV. There the program solves a few k-points and interpolates to the rest, and the search's trials take a coarser mesh. The other methods are such single points on r²SCAN's deciding structures, on 27 k-points, scaled to their own volume of Al3Sc: PBEsol (510 eV, lengths × 0.9961) and RPBE (510 eV, lengths × 1.0128). Lengths, charges and moments are r²SCAN's. A route is a chain of hops that carries F on without end, at least partly along the named direction, and its migration barrier is its highest point over that defect's lowest form. Each migration barrier counts from the lowest state in its own cell, so where the interface binds the mover it can have a higher one than the crystal and still carry more.", "known_errors": "In random cases without a gap, a second search, twice as hard and on another potential, changed the easiest direction's value by 0.03 eV on average (2% of the mean value), and by over 0.1 eV in 4 of 32, and the other direction's by 0.02 eV on average (1% of the mean value), and by over 0.1 eV in 3 of 32. In tests, mostly of metals' grain boundaries, a new search in a cell of about twice the area changed the easiest direction's value by 0.15 eV on average (8% of the mean value), and by over 0.1 eV in 7 of 12, and the other direction's by 0.13 eV on average (6% of the mean value), and by over 0.1 eV in 3 of 11. One ordered boundary or interface at 0 K isn't a real one, which is more disordered and has many routes.", "lab_check": "This sort missed its lab check, of activation energies along wires' interfaces. Differences between liners or caps were off by 0.39 eV, or 128% of their measured size. Real liners and caps are often amorphous, and ours are crystals.", "clean_interface": {"method": "r²SCAN", "surface_cells_of_wire_and_partner": [1, 4], "angle_between_their_shortest_lattice_vectors_deg": 0.0, "wire_strain_percent": 0, "partner_principal_strains_percent": [-1.6, -1.6], "wire_thickness_A": 14.3, "partner_thickness_A": 11.1, "wire_atoms_in_a_full_layer": 12, "wire_atoms_added_at_the_interface": 0, "wires_outer_layers": [{"atoms": 12, "spacing_from_the_partners_first_layer_A": 2.37}], "pairs_across_the_interface": {"Al-N": {"shortest_A": 3.78}, "Al-Ta": {"shortest_A": 2.82, "within_3.49_A": {"pairs_per_nm2": 31.1, "mean_A": 2.85}}, "Sc-N": {"shortest_A": 4.02}, "Sc-Ta": {"shortest_A": 3.06, "within_4.08_A": {"pairs_per_nm2": 10.4, "mean_A": 3.06}}}, "work_of_separation_J_m2": 4.36, "work_of_parting_one_layer_within_the_wire_J_m2": 2.73, "found_by": "learned potentials' searches over translations and the number of the wire's formula units, with the lowest forms relaxed in r²SCAN. The orientation and termination were chosen, and the interface was kept sharp."}, "in_the_perfect_crystal": [{"defect": "F as an interstitial", "searched": {"PET-MAD": {"starts": 25, "forms": 2, "paths": 23}, "r²SCAN": {"forms": 2, "paths": 3}}, "forms": [{"form": "A", "F": {"neighbours_A": {"Al": [1.94, 1.94, 1.94], "Sc": [2.19]}, "next_atom_beyond_those_A": 3.14, "Voronoi_volume_A3": 11.8, "Bader_charge_e": -1.12}, "over_the_lowest_form_eV": {"r²SCAN": 0.0}}, {"form": "B", "F": {"neighbours_A": {"Al": [1.82, 1.83]}, "next_atom_beyond_those_A": 2.37, "Voronoi_volume_A3": 11.6, "Bader_charge_e": -1.1}, "over_the_lowest_form_eV": {"r²SCAN": 0.11}}], "main_hops": [{"hop": 1, "between_forms": ["B", "A"], "atoms_that_move_A": [["F", 1.01]], "F_at_the_top": {"neighbours_A": {"Al": [1.83, 1.83]}, "next_atom_beyond_those_A": 2.23, "Voronoi_volume_A3": 11.8, "Bader_charge_e": -1.1}, "top_over_its_two_ends_eV": {"r²SCAN": [0.04, 0.15]}, "top_over_the_lowest_form_eV": {"r²SCAN": 0.15}}, {"hop": 2, "between_forms": ["B", "B"], "atoms_that_move_A": [["F", 1.6]], "F_at_the_top": {"neighbours_A": {"Al": [1.78]}, "next_atom_beyond_those_A": 2.24, "Voronoi_volume_A3": 11.3, "Bader_charge_e": -1.09}, "top_over_its_two_ends_eV": {"r²SCAN": [0.48, 0.48]}, "top_over_the_lowest_form_eV": {"r²SCAN": 0.59}}], "lowest_route_in_any_direction": {"hops_in_a_repeat": 5, "repeat_A": 4.09, "highest_hop": 2, "migration_barrier_eV": {"r²SCAN": 0.59, "PBEsol": 0.5, "RPBE": 0.5}}}], "at_the_interface": [{"defect": "F as an interstitial", "searched": {"PET-MAD": {"starts": 122, "forms": 27, "paths": 502}, "r²SCAN": {"forms": 14, "paths": 9, "further_tops_looked_at": 28}}, "forms": [{"form": "A", "F": {"height_A": -2.1, "neighbours_A": {"Al": [1.88, 1.99, 2.01], "Sc": [2.17]}, "next_atom_beyond_those_A": 3.06, "Voronoi_volume_A3": 11.7}, "over_the_lowest_form_eV": {"r²SCAN": 0.0}}, {"form": "B", "F": {"height_A": -2.45, "neighbours_A": {"Al": [1.83, 1.84]}, "next_atom_beyond_those_A": 2.29, "Voronoi_volume_A3": 11.7}, "over_the_lowest_form_eV": {"r²SCAN": 0.03}}, {"form": "C", "F": {"height_A": -3.39, "neighbours_A": {"Al": [1.84, 1.84]}, "next_atom_beyond_those_A": 2.25, "Voronoi_volume_A3": 11.6}, "over_the_lowest_form_eV": {"r²SCAN": 0.22}}, {"form": "D", "F": {"height_A": -4.24, "neighbours_A": {"Al": [1.95, 1.95, 1.99], "Sc": [2.18]}, "next_atom_beyond_those_A": 3.13, "Voronoi_volume_A3": 12.0}, "over_the_lowest_form_eV": {"r²SCAN": 0.32}}, {"form": "E", "F": {"height_A": -4.85, "neighbours_A": {"Al": [1.82, 1.85]}, "next_atom_beyond_those_A": 2.34, "Voronoi_volume_A3": 11.7}, "over_the_lowest_form_eV": {"r²SCAN": 0.39}}], "main_hops": [{"hop": 1, "between_forms": ["C", "D"], "atoms_that_move_A": [["F", 0.89]], "F_at_the_top": {"height_A": -3.97, "neighbours_A": {"Al": [1.88, 1.88, 2.26], "Sc": [2.17]}, "next_atom_beyond_those_A": 2.99, "Voronoi_volume_A3": 12.0}, "top_over_its_two_ends_eV": {"r²SCAN": [0.11, 0.01]}, "top_over_the_lowest_form_eV": {"r²SCAN": 0.33}}, {"hop": 2, "between_forms": ["D", "E"], "atoms_that_move_A": [["F", 1.08]], "F_at_the_top": {"height_A": -4.58, "neighbours_A": {"Al": [1.83, 1.85]}, "next_atom_beyond_those_A": 2.23, "Voronoi_volume_A3": 12.0}, "top_over_its_two_ends_eV": {"r²SCAN": [0.14, 0.06]}, "top_over_the_lowest_form_eV": {"r²SCAN": 0.46}}, {"hop": 3, "between_forms": ["E", "C"], "atoms_that_move_A": [["F", 2.52]], "F_at_the_top": {"height_A": -4.6, "neighbours_A": {"Al": [1.83, 1.85]}, "next_atom_beyond_those_A": 2.24, "Voronoi_volume_A3": 12.0}, "top_over_its_two_ends_eV": {"r²SCAN": [0.07, 0.24]}, "top_over_the_lowest_form_eV": {"r²SCAN": 0.46}}, {"hop": 4, "between_forms": ["B", "C"], "atoms_that_move_A": [["F", 1.6]], "F_at_the_top": {"height_A": -2.91, "neighbours_A": {"Al": [1.77]}, "next_atom_beyond_those_A": 2.2, "Voronoi_volume_A3": 11.5}, "top_over_its_two_ends_eV": {"r²SCAN": [0.54, 0.34]}, "top_over_the_lowest_form_eV": {"r²SCAN": 0.56}}], "lowest_route_along_[10-1]": {"hops_in_a_repeat": 7, "repeat_A": {"[10-1]": 2.89, "[-12-1]": 5.0}, "highest_hop": 4, "migration_barrier_eV": {"r²SCAN": 0.56, "PBEsol": 0.49, "RPBE": 0.48}}, "lowest_route_along_[-12-1]": {"hops_in_a_repeat": 7, "repeat_A": {"[10-1]": 2.89, "[-12-1]": 5.0}, "highest_hop": 4, "migration_barrier_eV": {"r²SCAN": 0.56, "PBEsol": 0.49, "RPBE": 0.48}}}], "result": {"in the perfect crystal": {"migration_barrier_eV": {"r²SCAN": 0.59, "PBEsol": 0.5, "RPBE": 0.5}}, "along [10-1]": {"migration_barrier_eV": {"r²SCAN": 0.56, "PBEsol": 0.49, "RPBE": 0.48}}, "along [-12-1]": {"migration_barrier_eV": {"r²SCAN": 0.56, "PBEsol": 0.49, "RPBE": 0.48}}, "segregation_energy_eV_negative_if_bound": {"r²SCAN": -0.28, "PBEsol": -0.23, "RPBE": -0.24}, "easiest_top_over_the_lowest_state_in_the_perfect_crystal_eV": {"r²SCAN": 0.28, "PBEsol": 0.26, "RPBE": 0.24}, "easiest_direction_less_the_perfect_crystal_eV": {"r²SCAN": -0.03, "PBEsol": -0.01, "RPBE": -0.01}, "agreement": "In r²SCAN, PBEsol and RPBE the difference is within 0.05 eV of zero.", "with_the_segregation_energy_counted": {"about": "That difference plus the segregation energy is the change in the activation energy of the flux that this defect carries, while it's dilute and in equilibrium with the perfect crystal. A strongly bound one soon fills its sites, and then gains less. Another defect may carry more.", "easiest_direction_less_the_perfect_crystal_eV": {"r²SCAN": -0.31, "PBEsol": -0.24, "RPBE": -0.25}, "agreement": "The methods agree on the sign. In r²SCAN, PBEsol and RPBE that flux has a lower activation energy along the interface. They span 0.07 eV, or 23% of the largest."}, "log10_rates": {"about": "The common logarithm of (kT/h) exp(−E/kT), per second, with that migration barrier as E. The prefactor is assumed, and entropies and correlation are left out, so it may be off by a few powers of ten. It's for a defect that is already there.", "at_100_C": {"easiest direction": {"r²SCAN": 5.3, "PBEsol": 6.3, "RPBE": 6.4, "spread": 1.1}, "perfect crystal": {"r²SCAN": 4.9, "PBEsol": 6.1, "RPBE": 6.1, "spread": 1.2}}, "at_400_C": {"easiest direction": {"r²SCAN": 9.0, "PBEsol": 9.5, "RPBE": 9.6, "spread": 0.6}, "perfect crystal": {"r²SCAN": 8.7, "PBEsol": 9.4, "RPBE": 9.4, "spread": 0.7}}}}, "structures": {"of": "F as an interstitial, at the interface, relaxed in r²SCAN", "cell_A": [[8.6688, 5.0049, 0.0], [-8.6688, 5.0049, 0.0], [-2.8896, 1.6683, 25.4146]], "interface_at_z_A": 12.71, "symbols": "Sc Al Al Al N N N N Ta Ta Ta Ta Sc Al Al Al N N N N Ta Ta Ta Ta Sc Al Al Al N N N N Ta Ta Ta Ta Sc Al Al Al Sc Al Al Al Sc Al Al Al Sc Al Al Al Sc Al Al Al Ta Ta Ta Ta N N N N Ta Ta Ta Ta N N N N Ta Ta Ta Ta Sc Al Al Al Sc Al Al Al Sc Al Al Al Sc Al Al Al Sc Al Al Al Ta Ta Ta Ta N N N N Ta Ta Ta Ta N N N N Ta Ta Ta Ta Sc Al Al Al Sc Al Al Al Sc Al Al Al Sc Al Al Al Sc Al Al Al Ta Ta Ta Ta N N N N Ta Ta Ta Ta N N N N Ta Ta Ta Ta F", "lowest_form_A": [[1.45, 2.5, 25.11], [-2.83, 4.97, 24.92], [-1.44, 2.57, 24.92], [-0.06, 4.97, 24.92], [1.45, 2.5, 21.14], [-2.9, 5.01, 21.14], [-1.44, 2.5, 21.14], [0.01, 5.01, 21.14], [-0.0, 3.34, 22.6], [-4.33, 5.84, 22.64], [-2.89, 3.34, 22.6], [-1.44, 5.84, 22.6], [-1.44, 7.51, 25.11], [-5.72, 9.98, 24.92], [-4.33, 7.58, 24.92], [-2.94, 9.98, 24.92], [-1.44, 7.51, 21.14], [-5.78, 10.02, 21.14], [-4.33, 7.5, 21.14], [-2.88, 10.02, 21.14], [-2.89, 8.35, 22.6], [-7.22, 10.85, 22.64], [-5.78, 8.35, 22.6], [-4.33, 10.84, 22.6], [4.34, 7.51, 25.11], [0.06, 9.98, 24.92], [1.45, 7.58, 24.92], [2.84, 9.98, 24.92], [4.34, 7.51, 21.14], [-0.0, 10.02, 21.14], [1.45, 7.5, 21.14], [2.9, 10.02, 21.14], [2.89, 8.35, 22.6], [-1.44, 10.85, 22.64], [0.0, 8.35, 22.6], [1.45, 10.84, 22.6], [-1.45, 4.18, 1.94], [2.86, 1.69, 1.96], [1.44, 4.15, 1.97], [0.02, 1.68, 1.97], [1.44, 2.51, 4.3], [-2.89, 5.01, 4.33], [-1.45, 2.52, 4.33], [-0.01, 5.01, 4.34], [4.33, 0.84, 6.66], [0.0, 3.34, 6.69], [1.41, 0.8, 6.62], [2.9, 3.38, 6.63], [-1.46, 4.18, 9.09], [2.77, 1.74, 8.77], [1.44, 4.2, 9.05], [-0.02, 1.66, 9.04], [1.38, 2.55, 11.38], [-2.88, 5.0, 11.59], [-1.47, 2.57, 11.59], [-0.06, 5.0, 11.59], [-0.0, 3.34, 13.92], [-4.32, 5.84, 13.84], [-2.89, 3.34, 13.92], [-1.44, 5.84, 13.92], [1.45, 2.5, 15.38], [-2.88, 5.01, 15.37], [-1.44, 2.5, 15.37], [0.01, 5.01, 15.37], [0.0, 3.34, 16.81], [-4.33, 5.84, 16.8], [-2.89, 3.34, 16.81], [-1.44, 5.84, 16.81], [1.45, 2.5, 18.26], [-2.89, 5.01, 18.26], [-1.44, 2.5, 18.26], [0.01, 5.01, 18.26], [0.0, 3.34, 19.7], [-4.33, 5.84, 19.71], [-2.89, 3.34, 19.7], [-1.44, 5.84, 19.7], [-4.34, 9.18, 1.94], [-0.02, 6.69, 1.97], [-1.45, 9.15, 1.97], [-2.87, 6.69, 1.97], [-1.45, 7.51, 4.31], [-5.79, 10.02, 4.32], [-4.34, 7.52, 4.32], [-2.9, 10.02, 4.33], [1.43, 5.85, 6.69], [-2.89, 8.35, 6.68], [-1.45, 5.84, 6.68], [-0.02, 8.34, 6.68], [-4.32, 9.24, 9.04], [-0.01, 6.67, 9.04], [-1.45, 9.21, 9.05], [-2.91, 6.69, 9.03], [-1.46, 7.51, 11.34], [-5.74, 9.99, 11.57], [-4.27, 7.66, 11.67], [-2.9, 10.03, 11.57], [-2.87, 8.36, 13.94], [-7.22, 10.84, 13.83], [-5.78, 8.34, 13.92], [-4.33, 10.84, 13.92], [-1.44, 7.51, 15.38], [-5.78, 10.02, 15.36], [-4.33, 7.51, 15.37], [-2.88, 10.02, 15.37], [-2.89, 8.34, 16.81], [-7.22, 10.85, 16.8], [-5.78, 8.34, 16.8], [-4.33, 10.85, 16.81], [-1.44, 7.51, 18.26], [-5.78, 10.01, 18.26], [-4.33, 7.51, 18.26], [-2.88, 10.02, 18.26], [-2.89, 8.35, 19.7], [-7.22, 10.85, 19.71], [-5.78, 8.34, 19.7], [-4.33, 10.85, 19.7], [1.44, 9.18, 1.94], [5.76, 6.69, 1.97], [4.33, 9.15, 1.97], [2.91, 6.69, 1.97], [4.33, 7.52, 4.31], [-0.01, 10.01, 4.32], [1.44, 7.52, 4.33], [2.88, 10.01, 4.32], [7.21, 5.85, 6.69], [2.88, 8.34, 6.68], [4.33, 5.86, 6.68], [5.78, 8.36, 6.69], [1.41, 9.14, 9.04], [5.78, 6.69, 9.04], [4.32, 9.2, 9.03], [2.87, 6.67, 9.05], [4.32, 7.53, 11.34], [0.04, 9.99, 11.57], [1.43, 7.51, 11.57], [2.8, 9.89, 11.67], [2.89, 8.33, 13.94], [-1.43, 10.85, 13.83], [0.01, 8.35, 13.92], [1.45, 10.85, 13.92], [4.34, 7.51, 15.38], [-0.0, 10.01, 15.36], [1.44, 7.5, 15.37], [2.9, 10.01, 15.37], [2.89, 8.34, 16.81], [-1.44, 10.85, 16.8], [0.0, 8.34, 16.81], [1.45, 10.85, 16.8], [4.34, 7.51, 18.26], [0.0, 10.01, 18.26], [1.45, 7.51, 18.26], [2.9, 10.01, 18.26], [2.89, 8.34, 19.7], [-1.44, 10.85, 19.71], [0.0, 8.35, 19.7], [1.45, 10.85, 19.7], [-5.53, -3.46, 10.6]], "top_of_the_easiest_route_A": [[1.45, 2.5, 25.11], [-2.83, 4.97, 24.92], [-1.44, 2.57, 24.92], [-0.06, 4.97, 24.92], [1.45, 2.5, 21.14], [-2.9, 5.01, 21.14], [-1.44, 2.5, 21.14], [0.01, 5.01, 21.14], [-0.0, 3.34, 22.6], [-4.33, 5.84, 22.64], [-2.89, 3.34, 22.6], [-1.44, 5.84, 22.6], [-1.44, 7.51, 25.11], [-5.72, 9.98, 24.92], [-4.33, 7.58, 24.92], [-2.94, 9.98, 24.92], [-1.44, 7.51, 21.14], [-5.78, 10.02, 21.14], [-4.33, 7.5, 21.14], [-2.88, 10.02, 21.14], [-2.89, 8.35, 22.6], [-7.22, 10.85, 22.64], [-5.78, 8.35, 22.6], [-4.33, 10.84, 22.6], [4.34, 7.51, 25.11], [0.06, 9.98, 24.92], [1.45, 7.58, 24.92], [2.84, 9.98, 24.92], [4.34, 7.51, 21.14], [-0.0, 10.02, 21.14], [1.45, 7.5, 21.14], [2.9, 10.02, 21.14], [2.89, 8.35, 22.6], [-1.44, 10.85, 22.64], [0.0, 8.35, 22.6], [1.45, 10.84, 22.6], [-1.45, 4.18, 1.94], [2.86, 1.69, 1.96], [1.44, 4.16, 1.98], [0.02, 1.69, 1.97], [1.44, 2.51, 4.32], [-2.88, 5.01, 4.32], [-1.45, 2.52, 4.33], [-0.01, 5.01, 4.33], [4.33, 0.89, 6.63], [0.0, 3.36, 6.68], [1.44, 0.85, 6.69], [2.88, 3.37, 6.69], [-1.37, 4.22, 9.05], [2.89, 1.72, 9.06], [1.45, 4.2, 9.05], [-0.01, 1.7, 9.06], [1.45, 2.52, 11.36], [-2.76, 5.04, 11.71], [-1.41, 2.52, 11.63], [-0.02, 5.0, 11.58], [0.0, 3.34, 13.93], [-4.34, 5.84, 13.84], [-2.89, 3.33, 13.91], [-1.42, 5.85, 13.94], [1.45, 2.5, 15.38], [-2.89, 5.01, 15.36], [-1.44, 2.5, 15.36], [0.02, 5.01, 15.37], [0.0, 3.34, 16.81], [-4.33, 5.84, 16.8], [-2.89, 3.34, 16.8], [-1.44, 5.84, 16.81], [1.45, 2.5, 18.26], [-2.89, 5.01, 18.26], [-1.44, 2.5, 18.26], [0.01, 5.01, 18.26], [0.0, 3.34, 19.7], [-4.33, 5.84, 19.71], [-2.89, 3.34, 19.7], [-1.44, 5.84, 19.7], [-4.34, 9.19, 1.94], [-0.03, 6.69, 1.97], [-1.45, 9.16, 1.97], [-2.87, 6.7, 1.97], [-1.46, 7.52, 4.31], [-5.78, 10.02, 4.33], [-4.34, 7.54, 4.32], [-2.9, 10.02, 4.34], [1.43, 5.85, 6.69], [-2.91, 8.38, 6.68], [-1.45, 5.86, 6.68], [-0.01, 8.35, 6.68], [-4.35, 9.2, 9.1], [0.02, 6.67, 9.05], [-1.45, 9.14, 9.02], [-2.92, 6.7, 9.03], [-1.45, 7.51, 11.34], [-5.75, 9.99, 11.59], [-4.34, 7.54, 11.56], [-2.92, 10.01, 11.59], [-2.89, 8.34, 13.92], [-7.22, 10.85, 13.83], [-5.77, 8.34, 13.92], [-4.32, 10.84, 13.92], [-1.44, 7.51, 15.39], [-5.78, 10.01, 15.36], [-4.33, 7.5, 15.36], [-2.88, 10.01, 15.36], [-2.88, 8.34, 16.8], [-7.22, 10.85, 16.8], [-5.78, 8.34, 16.8], [-4.33, 10.85, 16.8], [-1.44, 7.51, 18.26], [-5.78, 10.01, 18.25], [-4.33, 7.51, 18.25], [-2.88, 10.01, 18.26], [-2.89, 8.34, 19.7], [-7.22, 10.85, 19.71], [-5.78, 8.34, 19.7], [-4.33, 10.85, 19.7], [1.44, 9.18, 1.94], [5.76, 6.69, 1.97], [4.33, 9.16, 1.97], [2.9, 6.69, 1.97], [4.32, 7.52, 4.3], [0.0, 10.02, 4.33], [1.43, 7.52, 4.32], [2.87, 10.02, 4.32], [7.22, 5.86, 6.7], [2.84, 8.35, 6.64], [4.32, 5.88, 6.7], [5.77, 8.37, 6.65], [1.37, 9.19, 9.09], [5.91, 6.48, 9.09], [4.04, 9.34, 8.81], [2.83, 6.68, 9.04], [4.29, 7.48, 11.38], [0.02, 10.0, 11.59], [1.43, 7.55, 11.59], [2.82, 10.0, 11.59], [2.89, 8.35, 13.92], [-1.44, 10.84, 13.84], [0.01, 8.34, 13.92], [1.45, 10.85, 13.92], [4.34, 7.51, 15.38], [0.0, 10.01, 15.37], [1.45, 7.5, 15.36], [2.9, 10.02, 15.37], [2.9, 8.34, 16.8], [-1.44, 10.85, 16.8], [0.0, 8.34, 16.81], [1.45, 10.85, 16.81], [4.34, 7.51, 18.26], [0.0, 10.01, 18.26], [1.45, 7.51, 18.25], [2.9, 10.01, 18.25], [2.89, 8.34, 19.7], [-1.44, 10.85, 19.71], [0.0, 8.34, 19.7], [1.45, 10.85, 19.7], [-3.36, 3.62, 9.8]]}, "run_times": ["search for forms and paths on the learned potential PET-MAD (157 atoms): 2,840 s on 16 vCPUs (AMD EPYC).", "r²SCAN relaxations of forms, paths and saddles in the DFT code, 16 runs (157 atoms): 10 to 113 s each on one H100.", "force constants on the learned potential PET-MAD, from which DFT's optimiser starts, 10 runs (157 atoms): 40 to 155 s each on 8 vCPUs (AMD EPYC, Intel Xeon).", "search for forms and paths on the learned potential PET-MAD, 18 runs (109 to 157 atoms): 3 to 1,636 s each on 8 vCPUs (AMD EPYC, Intel Xeon).", "r²SCAN single point, with a search for lower electronic states, in the DFT code, 10 runs (156 to 157 atoms): 52 to 66 s each on one H100.", "PBEsol stresses of the perfect crystal, for its lattice, in the DFT code (4 atoms): 5 s on 16 vCPUs (AMD EPYC).", "PBEsol single point, with a search for lower electronic states, in the DFT code, 4 runs (156 to 157 atoms): 25 to 29 s each on one H100.", "RPBE stresses of the perfect crystal, for its lattice, in the DFT code (4 atoms): 5 s on 16 vCPUs (AMD EPYC).", "RPBE single point, with a search for lower electronic states, in the DFT code, 4 runs (156 to 157 atoms): 24 to 30 s each on one H100.", "r²SCAN relaxations of forms, paths and saddles in the DFT code, 5 runs (109 atoms): 176 to 676 s each on 8 vCPUs (AMD EPYC, Intel Xeon).", "r²SCAN single point, with a search for lower electronic states, in the DFT code, 5 runs (108 to 109 atoms): 357 to 1,003 s each on 8 vCPUs (AMD EPYC, AMD EPYC 9755, Intel Xeon).", "PBEsol single point, with a search for lower electronic states, in the DFT code, 3 runs (108 to 109 atoms): 107 to 244 s each on 8 vCPUs (AMD EPYC, Intel Xeon).", "RPBE single point, with a search for lower electronic states, in the DFT code, 3 runs (108 to 109 atoms): 138 to 372 s each on 8 vCPUs (AMD EPYC, Intel Xeon)."]}